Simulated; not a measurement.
{"material": "amorphous Si₅₇Mg₄₃ oxynitride with 33% N", "family": "silicate, aluminate and oxynitride glasses", "design": {"Al": 0, "Mg": 43, "Sr": 0, "La": 0, "Y": 0, "Sc": 0, "Ta": 0, "Ti": 0, "nitrogen": 33}, "nominal_atomic_percent": {"Si": 24.28, "Mg": 18.32, "O": 38.46, "N": 18.94}, "method": "One small cell of this glass, which a learned potential quenched from the melt. r²SCAN in the DFT code relaxed the atoms without spin, in a cell whose volume the potential had set, and HSE06 was run on the result. A gap lies between a cell's highest filled and lowest empty levels at Γ, so tail and defect states count. The formation energy is from the elements' crystals and O₂ and N₂ molecules, with no correction. The quench is many orders of magnitude faster than any real melt's, and the glass has no hydrogen or pores, so a deposited film may be denser or lighter. This composition may crystallise, unmix or lose nitrogen when it is really melted.", "check_against_measurements": "None of these values has been checked against measurements.", "atoms_in_the_cell": {"Mg": 14, "N": 14, "O": 31, "Si": 19}, "shows_crystalline_order": false, "formation_energy_ev_per_atom": -2.303, "r2scan_gap_ev": 3.112, "hse06_gap_ev": 4.015, "relaxation": {"converged": true, "steps": 5, "energy_change_ev": -0.086, "largest_force_left_ev_per_angstrom": 0.054}, "structure_from_the_learned_potential": {"cubic_cell_side_angstrom": 9.808, "positions_angstrom": {"Mg": [[4.613, 8.46, 4.758], [7.755, 7.848, 7.169], [5.343, 8.032, 9.473], [1.98, 6.937, 7.271], [5.973, 3.341, 2.091], [9.609, 4.734, 6.031], [2.133, 2.758, 5.514], [4.639, 3.811, 4.642], [5.055, 5.255, 9.519], [9.583, 7.337, 4.407], [2.398, 0.671, 9.137], [2.36, 2.405, 1.752], [3.198, 8.624, 1.795], [9.11, 5.353, 8.864]], "N": [[7.97, 3.79, 5.426], [8.696, 3.312, 8.777], [1.596, 2.658, 9.314], [7.858, 8.357, 3.754], [0.483, 9.421, 3.454], [8.118, 3.613, 2.664], [6.695, 1.397, 0.15], [9.188, 9.473, 0.512], [1.159, 7.716, 1.087], [1.459, 8.798, 8.14], [9.207, 8.916, 5.936], [6.184, 3.297, 7.712], [3.513, 6.932, 5.782], [2.639, 6.522, 3.006]], "O": [[4.831, 4.775, 2.85], [4.333, 2.238, 1.332], [9.793, 1.066, 7.733], [2.049, 1.963, 3.682], [1.019, 6.303, 5.521], [6.436, 4.095, 0.337], [3.944, 2.699, 6.226], [4.269, 9.533, 0.355], [5.99, 7.853, 6.076], [0.809, 3.294, 6.793], [5.583, 5.157, 5.965], [6.958, 8.886, 8.664], [4.976, 6.624, 8.15], [8.317, 1.337, 4.292], [4.434, 6.695, 0.927], [3.263, 9.382, 3.691], [9.634, 5.332, 0.941], [1.86, 0.421, 1.31], [2.725, 4.454, 4.749], [1.416, 5.42, 8.415], [3.735, 4.108, 8.618], [0.09, 5.862, 3.121], [1.741, 0.472, 5.767], [7.907, 5.629, 7.19], [9.139, 7.277, 8.609], [5.299, 7.43, 3.162], [2.256, 4.83, 1.029], [6.657, 8.705, 1.315], [6.019, 2.59, 3.94], [7.427, 6.26, 2.088], [4.274, 1.559, 8.57]], "Si": [[7.634, 2.843, 4.097], [2.165, 4.25, 9.255], [1.926, 0.401, 4.098], [0.565, 9.305, 1.734], [1.26, 6.058, 1.791], [0.332, 8.241, 9.369], [0.608, 9.661, 6.862], [8.617, 5.113, 2.238], [4.954, 1.217, 0.259], [7.509, 9.637, 0.177], [4.521, 2.925, 7.68], [4.285, 6.213, 2.478], [0.271, 2.603, 8.194], [2.491, 6.032, 4.72], [8.741, 9.616, 4.413], [5.017, 6.634, 6.528], [7.131, 2.972, 9.17], [6.89, 7.712, 2.615], [6.975, 4.398, 6.591]]}}, "structure_relaxed_by_dft": {"cubic_cell_side_angstrom": 9.808, "positions_angstrom": {"Mg": [[4.635, 8.474, 4.753], [7.741, 7.84, 7.158], [5.358, 8.04, 9.472], [1.991, 6.923, 7.272], [5.996, 3.332, 2.097], [9.61, 4.732, 6.046], [2.126, 2.763, 5.513], [4.658, 3.802, 4.638], [5.049, 5.238, 9.506], [9.624, 7.355, 4.402], [2.381, 0.681, 9.136], [2.327, 2.394, 1.744], [3.191, 8.648, 1.812], [9.072, 5.356, 8.883]], "N": [[7.976, 3.798, 5.436], [8.692, 3.322, 8.781], [1.574, 2.655, 9.327], [7.87, 8.354, 3.748], [0.489, 9.412, 3.458], [8.126, 3.61, 2.665], [6.684, 1.403, 0.168], [9.185, 9.453, 0.5], [1.174, 7.718, 1.053], [1.442, 8.795, 8.13], [9.209, 8.893, 5.929], [6.171, 3.317, 7.724], [3.523, 6.928, 5.777], [2.653, 6.546, 3.015]], "O": [[4.842, 4.783, 2.844], [4.313, 2.23, 1.345], [9.777, 1.052, 7.735], [2.024, 1.96, 3.678], [1.032, 6.293, 5.526], [6.443, 4.101, 0.348], [3.935, 2.697, 6.232], [4.267, 9.536, 0.364], [5.986, 7.848, 6.077], [0.808, 3.286, 6.799], [5.586, 5.149, 5.961], [6.962, 8.898, 8.649], [4.995, 6.622, 8.145], [8.33, 1.34, 4.303], [4.432, 6.696, 0.918], [3.269, 9.4, 3.71], [9.639, 5.339, 0.938], [1.855, 0.419, 1.32], [2.737, 4.449, 4.729], [1.393, 5.414, 8.415], [3.708, 4.118, 8.611], [0.118, 5.87, 3.113], [1.724, 0.491, 5.764], [7.895, 5.634, 7.208], [9.113, 7.272, 8.624], [5.313, 7.43, 3.153], [2.257, 4.837, 1.03], [6.667, 8.693, 1.3], [6.033, 2.582, 3.935], [7.451, 6.259, 2.093], [4.262, 1.566, 8.58]], "Si": [[7.644, 2.847, 4.105], [2.146, 4.247, 9.254], [1.922, 0.403, 4.099], [0.562, 9.293, 1.736], [1.263, 6.073, 1.781], [0.321, 8.23, 9.357], [0.595, 9.657, 6.852], [8.638, 5.104, 2.243], [4.949, 1.222, 0.267], [7.503, 9.642, 0.169], [4.517, 2.929, 7.68], [4.296, 6.218, 2.472], [0.25, 2.592, 8.189], [2.502, 6.025, 4.722], [8.736, 9.616, 4.411], [5.027, 6.62, 6.519], [7.131, 2.976, 9.174], [6.913, 7.706, 2.607], [6.976, 4.4, 6.594]]}}, "run_times": ["a learned potential's quench at 7 K/ps in LAMMPS, 4 melts to a run, 4 runs (399 to 402 atoms): 4,493 to 4,900 s each on 4 vCPUs (AMD EPYC).", "a learned potential's quench of 6 small cells in LAMMPS (82 atoms): 234 s on 4 vCPUs (AMD EPYC).", "r²SCAN relaxation, 6 runs (78 to 82 atoms): 14 to 58 s each on 16 vCPUs (AMD EPYC).", "r²SCAN single point, 6 runs (78 to 82 atoms): 9 to 12 s each on 16 vCPUs (AMD EPYC).", "HSE06 single point, 6 runs (78 to 82 atoms): 18 to 26 s each on 16 vCPUs (AMD EPYC)."]}